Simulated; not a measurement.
{"formula": "Ta3Te4", "space_group": "C2/m", "property": "magnetic ground state among collinear orders", "method": {"name": "r²SCAN", "program": "dft", "known_error": "On metals with no moment on V to Ni or in an f shell in our tests, it told rightly whether a magnet has a net moment or is an antiferromagnet in 4 of 7, gave moments to 7 of 18 that have no magnetic order, and made weak magnets' moments several times too large. Its competing phases and elements may have used one too. Put on one zero, their energies agreed within 0.13 meV per atom in nine of ten, but about one magnetic run in fifty ended in another state."}, "notes": ["The moments are spins alone, and a site's is that within a sphere whose radius is about 0.4 of its atom's shortest bond.", "A label such as Ta1 counts that element's sites, in the structure's order.", "The values with spin–orbit coupling rest on a further run, with no atom moved and the spins started along c. All the others leave it out.", "The magnetic orders were compared without spin–orbit coupling, which is strong on Ta, and can change which is lowest."], "caution": "Some of these results are doubtful; see the notes after them.", "structure": {"cell": {"a": 15.066, "b": 3.621, "c": 6.814, "beta": 114.56}, "sites": [["Ta", "2a", 0, 0, 0], ["Ta", "4i", 0.2551, 0, 0.3374], ["Te", "4i", 0.0987, 0, 0.4463], ["Te", "4i", 0.3598, 0, 0.026]], "relaxed_in": "r²SCAN", "starting_structure": "a guess, made by putting other elements into a known structure and scaling its cell"}, "values": {"magnetic_order": "antiferromagnetic", "kind_of_order_is_decided_in_this_method": true, "net_moment_μB_per_formula_unit": 0.0, "site_moments_μB": {"Ta1": [0.6, -0.6]}, "with_spin_orbit": {"sizes_of_spin_moments_μB": {"Ta": {"from": 0.01, "to": 0.55}}}, "without_it_on_the_same_k_points": {"sizes_of_spin_moments_μB": {"Ta": {"from": 0.0, "to": 0.59}}}, "list_of_orders": [{"order": "spins opposed in all of the Ta1–Ta1 pairs at 3.58 Å and half at 6.80 Å", "energy_meV_per_magnetic_atom": -23}, {"order": "the ground state's order (spins opposed in all of the Ta1–Ta1 pairs at 3.58 Å and none at 6.80 Å)", "energy_meV_per_magnetic_atom": -22}, {"order": "spins opposed in all of the Ta1–Ta1 pairs at 3.58 Å and all at 6.80 Å", "energy_meV_per_magnetic_atom": -22}, {"order": "no moments", "energy_meV_per_magnetic_atom": 0}]}, "ground_state": {"method": "r²SCAN", "program": "dft", "energy_above_hull_meV_per_atom": 140}, "notes_on_the_results": {"notes": ["By their coarse meshes of k-points, the list's energies can be several meV off.", "Another structure of this formula, one built by analogy with a form of Nb₃Te₄, in space group P6_3/m, lies 78 meV per atom below the crystal.", "Spins are opposed in all of the Ta1–Ta1 pairs at 3.62 Å. The spins form alternating (110) layers, 3.5 Å apart. Only some starts reach its moments, and DFT often gives such a metal moments that the real one lacks, so this one's may not be real.", "This is the lowest state found from ten collinear starts. The list's distances and energies, per magnetic atom, are from rougher runs with fewer k-points, on the structure relaxed from parallel spins. With the two compared states relaxed and with the full k-points, this state lies 32 meV per magnetic atom below the state without moments. The order that is lowest in the list ends 1.0 meV per magnetic atom above this one. The atoms that count as magnetic here are 1/3 of the Ta."]}}